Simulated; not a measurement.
{"material": "Pnma SrV₂O₆(101) on P4₂/mbc PdSe(110)", "family": "junctions of semiconductors and insulators", "design": {"substrate": "PdSe", "film": "SrV2O6", "fit": 1}, "method": "One abrupt interface between two stoichiometric slabs in vacuum, at 0 K, with the film strained to the substrate. Indices are on the axes of each space group's standard setting. Each crystal was relaxed beforehand in r²SCAN+rVV10 in VASP. The learned potential PET-MAD ranked its faces and endings, and with D3 chose the arrangement, and but for magnetic metals and some other magnets set the film's thinning and inner displacements and each slab's far face, which DFT holds as they are. r²SCAN+rVV10 in our DFT code (PAW, 480 eV, dipole correction) relaxed up to 6 Å on each side of the interface, and the same atoms of each slab alone, for up to three pairs of endings. The values are those of the pair with the highest work of separation less the cost of its two cuts, which is the potential's less what the bare slabs gain in DFT. That pair's bare substrate is then looked up in a table, made once beforehand, of the slabs that this library's calculations relaxed for the same cut of that face. The lowest in the same cell and on the same k-mesh is taken, unless one on another mesh, or in a smaller cell that tiles this one, is clearly lower. Any with more paired anions is passed over. The table's slab is run as it stands, in this cell and on this k-mesh, and here it's 0.23 J/m² lower than the search's own. So the work of separation, the substrate's bare levels and the dipole are that slab's. The bare film is the search's own, and may not be its lowest. The film is then joined to that slab again, as it is wherever under 0.5 J/m² of work is left. On that build the new cell ends 0.05 J/m² below the first, so it's reported, and its positions from the learned potential are that placing's. The single points of both bare slabs are then that build's too, as are the bulk runs that line the slabs up. HSE06's edges are from an earlier build, and keep the places that they have there against the middle of r²SCAN+rVV10's gap. Band edges are those of the unstrained bulk crystals in HSE06, plus any spin–orbit shift, lined up by the atoms' potentials in each slab's middle, and followed to the interface along any field there. The spin–orbit shifts of PdSe and SrV₂O₆ are from r²SCAN in VASP. A bare slab's levels follow its field only until a band edge reaches the Fermi level, but the dipole follows it all the way, as the joined cell's levels do.", "check_against_measurements": {"summary": "The valence offsets were compared with published measurements on 103 pairs, whatever face was measured, and the conduction offsets on 40, many of them derived from measured gaps. They were 0.91 and 0.93 eV off (root mean square). Half of the valence offsets were within 0.38 eV, but 19 missed by over 1 eV, and the worst by 3.9 eV. Sorted afterwards, those with a face that is said to be made neutral by a partly filled plane, or with a warning of a field, did no better than predicting no change, and those with a gap of over 6 eV were about 1.2 eV off. The work and the dipole are unchecked. About a fifth of the library was added after this comparison: most of its magnets, ordered alloys and semimetals, every crystal of over 24 atoms, and those with Pr, Nd or a noble gas.", "properties": {"valence offset": {"bar": "missed, with a mean error in a change of 0.92 eV, against a bar of 0.35 and 1.76 for predicting no change", "least_change_taken_as_resolved": "0.95 eV"}, "conduction offset": {"bar": "missed, with a mean error in a change of 0.70 eV, against a bar of 0.35 and 1.42 for predicting no change", "least_change_taken_as_resolved": "0.95 eV"}}}, "warnings": ["Only those faces of PdSe that have small cells were tried, so it may have one of lower energy.", "Only those faces of SrV₂O₆ that have small cells were tried, so it may have one of lower energy.", "Nothing tests how far the two crystals would react in time, or whether this interface could be grown. Other faces, endings or oxygen contents can give very different values."], "caution": "Some of these results are doubtful; see the notes after them.", "substrate": {"formula": "PdSe", "space_group": "P4_2/mbc", "lattice_lengths_A": [11.649, 11.649, 7.026], "face": "(110)", "cells_in_the_ending": 1, "outer_planes_before_relaxing": "Se₄, Pd₂ at 1.3 Å, Pd₂ at 1.6 Å, Pd₂ at 2.0 Å", "on_the_relaxed_bare_face": "each element's outermost atom lies at a depth of 0.0 Å for Se and 1.3 Å for Pd", "hse06_gap_eV": 0.89, "r2scan_rvv10_gap_without_spin_orbit_coupling_eV": 0.36, "spin_orbit_coupling_included": true, "bare_ionisation_energy_eV": 6.23, "bare_electron_affinity_eV": 5.34}, "film": {"formula": "SrV2O6", "space_group": "Pnma", "lattice_lengths_A": [9.663, 3.646, 12.536], "face": "(101)", "cells_in_the_ending": 1, "outer_planes_before_relaxing": "SrO, O at 0.7 Å, O at 1.0 Å, V at 1.4 Å (the cut goes through a plane of Sr₂O₂, and leaves it partly filled, with SrO)", "on_the_relaxed_bare_face": "each element's outermost atom lies at a depth of 0.0 Å for O, 0.7 Å for Sr and 1.1 Å for V", "note": "The lattice lengths are the unstrained crystal's, and the bare levels the strained film's.", "hse06_gap_eV": 4.19, "r2scan_rvv10_gap_without_spin_orbit_coupling_eV": 2.97, "spin_orbit_coupling_included": true, "bare_ionisation_energy_eV": 7.8, "bare_electron_affinity_eV": 3.6}, "fit": "2 cells of SrV₂O₆(101) on 1 of PdSe(110), with [010] along [001], in 115.7 Å² and 360 atoms; the film is strained by +4.1% and −3.6% in the plane and +0.6% along its normal", "values": {"valence_offset_eV": -0.8, "conduction_offset_eV": 2.51, "work_of_separation_J_per_m2": 0.33, "shortest_distance_across_A": 3.15, "interface_dipole_eV": 0.69, "alignment": "straddling (type I), with the lower conduction edge in PdSe and the higher valence edge in PdSe"}, "standard_errors": {"valence_offset_eV": 0.79, "conduction_offset_eV": 0.79, "work_of_separation_J_per_m2": 0.03, "shortest_distance_across_A": 0.53, "interface_dipole_eV": 0.75}, "definitions": {"valence_offset_eV": "The film's valence edge less the substrate's.", "conduction_offset_eV": "The film's conduction edge less the substrate's.", "work_of_separation_J_per_m2": "The energy to part the interface into two relaxed slabs, with the film still strained.", "shortest_distance_across_A": "The shortest distance between an atom of the substrate and one of the film.", "interface_dipole_eV": "How far joining raises the film's levels against the substrate's, from where a common vacuum level puts them.", "standard_errors": "Rough allowances for tied endings or joined cells, a field in a slab, charge in r²SCAN's bands or a semimetal's gap on the k-mesh. They aren't statistical, and leave out the method's own error."}, "search": ["the learned potential PET-MAD, with D3's dispersion, relaxed 32 placings, and has a work of separation of 0.57 J/m² for the first joined cell, against its own bare slabs", "PdSe ends, before relaxing and in one cell of its face, in Se₄, Pd₂ at 1.3 Å, Pd₂ at 1.6 Å, Pd₂ at 2.0 Å", "SrV₂O₆ ends, before relaxing and in one cell of its face, in SrO, O at 0.7 Å, O at 1.0 Å, V at 1.4 Å (the cut goes through a plane of Sr₂O₂, and leaves it partly filled, with SrO)"], "other_endings": [], "bonding": "shortest distance across 3.15 Å (Sr–Se, the film's atom first); contacts within 1.17 times their covalent radii and 0.7 Å of both atoms' shortest: Sr–Se 3.5 per nm² at 3.15–3.22 Å, Sr–Pd 0.9 per nm² at 3.85 Å", "structure": {"cell_A": [[7.026, 0.0, 0.0], [0.0, 16.474, 0.0], [0.0, 0.0, 64.0]], "symbols": "Se Se Se Se Pd Pd Pd Pd Pd Pd Pd Pd Se Se Se Se Se Se Pd Pd Pd Pd Pd Pd Se Se Se Se Pd Pd Se Se Se Se Se Se Pd Pd Pd Pd Pd Pd Pd Pd Se Se Se Se Se Se Se Se Pd Pd Pd Pd Pd Pd Pd Pd Se Se Se Se Se Se Pd Pd Pd Pd Pd Pd Se Se Se Se Pd Pd Se Se Se Se Se Se Pd Pd Pd Pd Pd Pd Pd Pd Se Se Se Se Se Se Se Se Pd Pd Pd Pd Pd Pd Pd Pd Se Se Se Se Se Se Pd Pd Pd Pd Pd Pd Se Se Se Se Pd Pd Se Se Se Se Se Se Pd Pd Pd Pd Pd Pd Pd Pd Se Se Se Se Sr O O O V O O O Sr O V V O V O O O O O O O O V O V V O Sr O O O V O O Sr O O Sr O O V O O O Sr O V V O V O O O O O O O O V O V V O Sr O O O V O O Sr O O Sr O O V O O O Sr O V V O V O O O O O O O O V O V V O Sr O O O V O O O Sr Sr O O O V O O O Sr O V V O V O O O O O O O O V O V V O Sr O O O V O O Sr O O Sr O O V O O O Sr O V V O V O O O O O O O O V O V V O Sr O O O V O O Sr O O Sr O O V O O O Sr O V V O V O O O O O O O O V O V V O Sr O O O V O O O Sr", "substrate_atoms": 144, "positions_from_the_learned_potential_A": [[5.35, 5.36, 6.77], [1.64, 5.36, 6.76], [1.83, 2.92, 6.75], [5.17, 2.92, 6.75], [3.49, 6.33, 8.1], [7.01, 1.94, 8.07], [3.5, 3.44, 8.48], [7.01, 4.82, 8.5], [7.0, 9.51, 9.74], [3.51, 15.45, 9.95], [1.29, 12.09, 9.84], [5.65, 12.08, 9.82], [1.89, 7.66, 9.6], [5.1, 7.66, 9.61], [1.6, 0.62, 9.62], [5.42, 0.61, 9.63], [5.25, 4.12, 10.01], [1.75, 4.12, 10.0], [0.0, 15.51, 10.59], [3.5, 9.2, 10.61], [1.77, 6.02, 11.5], [5.26, 2.23, 11.5], [1.75, 2.23, 11.5], [5.24, 6.02, 11.5], [1.79, 10.62, 11.58], [5.24, 14.0, 11.29], [1.79, 14.01, 11.28], [5.23, 10.61, 11.57], [7.02, 9.28, 12.44], [3.51, 15.28, 12.6], [1.76, 4.12, 13.08], [5.27, 4.12, 13.08], [5.09, 0.55, 13.25], [1.93, 0.55, 13.25], [5.44, 7.68, 13.25], [1.58, 7.68, 13.25], [5.27, 12.36, 13.35], [1.76, 12.36, 13.35], [0.0, 15.78, 14.17], [3.51, 8.94, 14.17], [3.51, 4.85, 14.58], [0.0, 3.38, 14.58], [3.51, 1.44, 14.91], [0.0, 6.8, 14.91], [5.44, 14.11, 15.06], [1.58, 14.11, 15.06], [1.93, 10.6, 15.06], [5.09, 10.6, 15.06], [1.58, 2.36, 16.17], [5.44, 2.36, 16.17], [5.09, 5.87, 16.17], [1.93, 5.87, 16.17], [3.51, 15.03, 16.31], [0.0, 9.68, 16.31], [3.51, 11.62, 16.65], [0.0, 13.09, 16.65], [0.0, 0.7, 17.06], [3.51, 7.54, 17.06], [1.76, 4.12, 17.87], [5.27, 4.12, 17.87], [1.93, 15.92, 17.98], [5.09, 15.92, 17.98], [1.58, 8.79, 17.98], [5.44, 8.79, 17.98], [5.27, 12.36, 18.14], [1.76, 12.36, 18.14], [0.0, 7.2, 19.0], [3.51, 1.04, 19.0], [1.76, 14.21, 19.73], [5.27, 10.5, 19.73], [1.76, 10.5, 19.73], [5.27, 14.21, 19.73], [1.76, 2.53, 19.73], [5.27, 5.71, 19.73], [1.76, 5.71, 19.73], [5.27, 2.53, 19.73], [0.0, 1.04, 20.47], [3.51, 7.2, 20.47], [1.76, 12.36, 21.32], [5.27, 12.36, 21.32], [5.09, 8.79, 21.49], [1.93, 8.79, 21.49], [5.44, 15.92, 21.49], [1.58, 15.92, 21.49], [5.27, 4.12, 21.59], [1.76, 4.12, 21.59], [0.0, 7.54, 22.41], [3.51, 0.7, 22.41], [3.51, 13.09, 22.81], [0.0, 11.62, 22.81], [3.51, 9.68, 23.15], [0.0, 15.03, 23.15], [5.44, 5.87, 23.3], [1.58, 5.87, 23.3], [1.93, 2.36, 23.3], [5.09, 2.36, 23.3], [1.58, 10.6, 24.4], [5.44, 10.6, 24.4], [5.09, 14.11, 24.4], [1.93, 14.11, 24.4], [3.51, 6.8, 24.55], [0.0, 1.44, 24.55], [3.51, 3.38, 24.89], [0.0, 4.85, 24.89], [0.0, 8.94, 25.29], [3.51, 15.78, 25.29], [1.76, 12.36, 26.11], [5.27, 12.36, 26.11], [1.93, 7.68, 26.21], [5.09, 7.68, 26.21], [1.58, 0.55, 26.21], [5.44, 0.55, 26.21], [5.27, 4.12, 26.38], [1.76, 4.12, 26.38], [0.0, 15.54, 27.22], [3.51, 9.17, 27.23], [1.77, 5.99, 27.97], [5.29, 2.25, 27.97], [1.74, 2.25, 27.97], [5.26, 5.99, 27.97], [1.8, 10.73, 28.0], [5.32, 13.98, 28.0], [1.71, 13.98, 28.0], [5.22, 10.73, 28.01], [0.0, 9.38, 28.96], [3.52, 15.33, 28.96], [1.76, 4.12, 29.55], [5.27, 4.12, 29.55], [5.14, 0.54, 29.73], [1.9, 0.55, 29.73], [5.41, 7.69, 29.73], [1.63, 7.69, 29.73], [3.51, 12.34, 28.7], [0.0, 12.38, 28.7], [0.0, 0.92, 31.29], [3.52, 7.32, 31.29], [3.52, 4.58, 31.21], [0.0, 3.66, 31.21], [3.52, 1.68, 31.21], [0.0, 6.56, 31.21], [1.58, 2.26, 32.58], [5.46, 2.26, 32.58], [5.09, 5.97, 32.58], [1.94, 5.97, 32.58], [1.75, 7.59, 56.47], [1.75, 10.32, 57.25], [1.75, 13.05, 56.79], [1.75, 5.23, 56.55], [1.75, 11.52, 56.14], [3.51, 8.71, 55.49], [1.75, 2.49, 55.63], [3.51, 11.51, 55.47], [3.51, 14.43, 55.39], [1.75, 16.25, 55.44], [1.75, 4.86, 54.92], [1.75, 1.25, 54.61], [3.5, 4.38, 54.54], [3.51, 9.81, 54.23], [1.75, 10.37, 54.3], [1.75, 13.15, 53.97], [1.75, 6.41, 54.3], [3.51, 1.36, 53.95], [1.75, 3.73, 53.07], [3.5, 8.83, 52.9], [3.5, 15.12, 52.97], [3.51, 11.62, 52.61], [1.75, 12.29, 52.56], [1.75, 0.72, 52.51], [3.51, 3.92, 52.48], [3.51, 0.13, 52.33], [3.51, 5.39, 51.73], [1.75, 7.36, 51.57], [1.75, 10.44, 51.54], [3.51, 2.76, 51.28], [1.75, 13.33, 51.28], [3.51, 10.34, 50.92], [3.5, 16.42, 50.64], [3.5, 8.76, 50.29], [1.75, 1.63, 49.77], [3.51, 11.29, 49.64], [1.75, 4.32, 49.68], [3.51, 13.98, 49.55], [1.75, 6.85, 49.03], [1.75, 15.66, 48.67], [1.75, 5.27, 48.39], [3.51, 2.28, 48.04], [1.75, 12.85, 48.03], [3.51, 5.17, 47.77], [3.5, 8.25, 47.74], [1.75, 10.22, 47.59], [1.75, 15.41, 47.0], [1.75, 11.69, 46.85], [3.51, 14.8, 46.83], [3.51, 3.33, 46.76], [1.75, 3.96, 46.75], [1.75, 6.92, 46.33], [1.75, 0.35, 46.24], [3.51, 11.86, 46.22], [1.75, 14.08, 45.39], [3.51, 9.12, 45.38], [3.5, 2.55, 45.29], [3.5, 5.51, 44.86], [1.75, 6.14, 44.85], [1.75, 11.14, 44.79], [3.51, 14.26, 44.77], [3.51, 10.53, 44.62], [3.51, 15.73, 44.03], [1.75, 1.22, 43.87], [1.75, 4.3, 43.85], [3.51, 13.1, 43.58], [1.75, 7.19, 43.58], [3.51, 4.2, 43.23], [3.5, 10.28, 42.94], [3.5, 2.62, 42.59], [1.75, 11.96, 42.07], [3.51, 5.15, 41.94], [1.75, 14.65, 41.98], [3.51, 7.84, 41.85], [1.75, 0.71, 41.33], [1.75, 9.52, 40.98], [1.75, 15.61, 40.7], [3.51, 12.61, 40.34], [1.75, 6.71, 40.33], [3.51, 15.5, 40.08], [3.5, 2.11, 40.05], [1.76, 3.98, 39.86], [1.75, 9.34, 39.29], [1.75, 5.5, 39.18], [3.51, 8.75, 39.1], [3.51, 13.65, 39.06], [1.74, 14.33, 39.0], [1.76, 0.64, 38.7], [1.74, 10.83, 38.65], [3.51, 5.7, 38.58], [1.75, 8.1, 37.67], [3.51, 3.04, 37.27], [3.51, 12.78, 37.65], [3.51, 15.51, 37.35], [1.77, 16.14, 37.37], [1.74, 5.05, 37.11], [3.51, 8.22, 37.03], [3.51, 4.62, 36.71], [3.51, 9.68, 36.19], [1.75, 11.51, 36.23], [1.74, 14.43, 36.14], [3.51, 6.96, 36.03], [1.86, 0.76, 36.11], [3.51, 14.39, 35.48], [3.51, 4.32, 35.08], [3.51, 12.85, 34.84], [3.51, 15.55, 34.35], [3.51, 1.97, 35.05], [5.27, 7.59, 56.47], [5.26, 10.32, 57.25], [5.26, 13.05, 56.79], [5.26, 5.23, 56.55], [5.26, 11.52, 56.14], [7.02, 8.71, 55.49], [5.26, 2.49, 55.63], [7.02, 11.51, 55.47], [7.02, 14.43, 55.39], [5.26, 16.25, 55.44], [5.26, 4.86, 54.92], [5.26, 1.25, 54.61], [7.02, 4.38, 54.54], [7.02, 9.81, 54.23], [5.26, 10.37, 54.3], [5.26, 13.15, 53.97], [5.26, 6.41, 54.3], [7.02, 1.36, 53.95], [5.26, 3.73, 53.07], [7.02, 8.83, 52.9], [7.02, 15.12, 52.97], [7.02, 11.62, 52.61], [5.26, 12.29, 52.56], [5.26, 0.72, 52.51], [7.02, 3.92, 52.48], [7.02, 0.13, 52.33], [7.02, 5.39, 51.73], [5.26, 7.36, 51.57], [5.26, 10.44, 51.54], [7.02, 2.76, 51.28], [5.26, 13.33, 51.28], [7.02, 10.34, 50.92], [7.02, 16.42, 50.64], [7.02, 8.76, 50.29], [5.26, 1.63, 49.77], [7.02, 11.29, 49.64], [5.26, 4.32, 49.68], [7.02, 13.98, 49.55], [5.26, 6.85, 49.03], [5.26, 15.66, 48.67], [5.26, 5.27, 48.39], [7.02, 2.28, 48.04], [5.26, 12.85, 48.03], [7.02, 5.17, 47.77], [7.02, 8.25, 47.74], [5.26, 10.22, 47.59], [5.26, 15.41, 47.0], [5.26, 11.69, 46.85], [7.02, 14.8, 46.83], [7.02, 3.33, 46.76], [5.26, 3.96, 46.75], [5.26, 6.92, 46.33], [5.26, 0.35, 46.24], [7.02, 11.86, 46.22], [5.26, 14.08, 45.39], [7.02, 9.12, 45.38], [7.02, 2.55, 45.29], [7.02, 5.51, 44.86], [5.26, 6.14, 44.85], [5.26, 11.14, 44.79], [7.02, 14.26, 44.77], [7.02, 10.53, 44.62], [7.02, 15.73, 44.03], [5.26, 1.22, 43.87], [5.26, 4.3, 43.85], [7.02, 13.1, 43.58], [5.26, 7.19, 43.58], [7.02, 4.2, 43.23], [7.02, 10.28, 42.94], [7.02, 2.62, 42.59], [5.26, 11.96, 42.07], [7.02, 5.15, 41.94], [5.26, 14.65, 41.98], [7.02, 7.84, 41.85], [5.26, 0.71, 41.33], [5.26, 9.52, 40.98], [5.26, 15.61, 40.7], [7.02, 12.61, 40.34], [5.26, 6.71, 40.33], [7.02, 15.5, 40.08], [7.02, 2.11, 40.05], [5.25, 3.98, 39.86], [5.26, 9.34, 39.29], [5.26, 5.5, 39.18], [7.02, 8.74, 39.11], [7.02, 13.65, 39.07], [5.27, 14.33, 39.0], [5.25, 0.64, 38.7], [5.27, 10.83, 38.65], [7.02, 5.69, 38.6], [5.26, 8.1, 37.67], [7.02, 2.99, 37.39], [7.02, 12.82, 37.64], [7.02, 15.65, 37.27], [5.24, 16.14, 37.37], [5.27, 5.05, 37.11], [7.02, 8.21, 37.02], [7.02, 4.54, 36.74], [7.02, 9.68, 36.18], [5.27, 11.51, 36.23], [5.27, 14.43, 36.14], [7.02, 6.97, 36.0], [5.15, 0.76, 36.11], [7.02, 14.42, 35.48], [7.02, 4.15, 35.13], [7.02, 12.89, 34.81], [7.02, 15.62, 34.37], [7.02, 1.77, 35.23]], "relaxed_positions_A": [[5.35, 5.36, 6.77], [1.64, 5.36, 6.76], [1.83, 2.92, 6.75], [5.17, 2.92, 6.75], [3.49, 6.33, 8.1], [7.01, 1.94, 8.07], [3.5, 3.44, 8.48], [7.01, 4.82, 8.5], [7.0, 9.51, 9.74], [3.51, 15.45, 9.95], [1.29, 12.09, 9.84], [5.65, 12.08, 9.82], [1.89, 7.66, 9.6], [5.1, 7.66, 9.61], [1.6, 0.62, 9.62], [5.42, 0.61, 9.63], [5.25, 4.12, 10.01], [1.75, 4.12, 10.0], [0.0, 15.51, 10.59], [3.5, 9.2, 10.61], [1.77, 6.02, 11.5], [5.26, 2.23, 11.5], [1.75, 2.23, 11.5], [5.24, 6.02, 11.5], [1.79, 10.62, 11.58], [5.24, 14.0, 11.29], [1.79, 14.01, 11.28], [5.23, 10.61, 11.57], [7.02, 9.28, 12.44], [3.51, 15.28, 12.6], [1.76, 4.12, 13.08], [5.27, 4.12, 13.08], [5.09, 0.55, 13.25], [1.93, 0.55, 13.25], [5.44, 7.68, 13.25], [1.58, 7.68, 13.25], [5.27, 12.36, 13.35], [1.76, 12.36, 13.35], [0.0, 15.78, 14.17], [3.51, 8.94, 14.17], [3.51, 4.85, 14.58], [0.0, 3.38, 14.58], [3.51, 1.44, 14.91], [0.0, 6.8, 14.91], [5.44, 14.11, 15.06], [1.58, 14.11, 15.06], [1.93, 10.6, 15.06], [5.09, 10.6, 15.06], [1.58, 2.36, 16.17], [5.44, 2.36, 16.17], [5.09, 5.87, 16.17], [1.93, 5.87, 16.17], [3.51, 15.03, 16.31], [0.0, 9.68, 16.31], [3.51, 11.62, 16.65], [0.0, 13.09, 16.65], [0.0, 0.7, 17.06], [3.51, 7.54, 17.06], [1.76, 4.12, 17.87], [5.27, 4.12, 17.87], [1.93, 15.92, 17.98], [5.09, 15.92, 17.98], [1.58, 8.79, 17.98], [5.44, 8.79, 17.98], [5.27, 12.36, 18.14], [1.76, 12.36, 18.14], [0.0, 7.2, 19.0], [3.51, 1.04, 19.0], [1.76, 14.21, 19.73], [5.27, 10.5, 19.73], [1.76, 10.5, 19.73], [5.27, 14.21, 19.73], [1.76, 2.53, 19.73], [5.27, 5.71, 19.73], [1.76, 5.71, 19.73], [5.27, 2.53, 19.73], [0.0, 1.04, 20.47], [3.51, 7.2, 20.47], [1.76, 12.36, 21.32], [5.27, 12.36, 21.32], [5.09, 8.79, 21.49], [1.93, 8.79, 21.49], [5.44, 15.92, 21.49], [1.58, 15.92, 21.49], [5.27, 4.12, 21.59], [1.76, 4.12, 21.59], [0.0, 7.54, 22.41], [3.51, 0.7, 22.41], [3.51, 13.09, 22.81], [0.0, 11.62, 22.81], [3.51, 9.68, 23.15], [0.0, 15.03, 23.15], [5.44, 5.87, 23.3], [1.58, 5.87, 23.3], [1.93, 2.36, 23.3], [5.09, 2.36, 23.3], [1.58, 10.6, 24.4], [5.44, 10.6, 24.4], [5.09, 14.11, 24.4], [1.93, 14.11, 24.4], [3.51, 6.8, 24.55], [0.0, 1.44, 24.55], [3.51, 3.38, 24.89], [0.0, 4.85, 24.89], [0.0, 8.94, 25.29], [3.51, 15.78, 25.29], [1.76, 12.36, 26.11], [5.27, 12.36, 26.11], [1.93, 7.68, 26.21], [5.09, 7.68, 26.21], [1.58, 0.55, 26.21], [5.44, 0.55, 26.21], [5.27, 4.12, 26.38], [1.76, 4.12, 26.38], [-0.0, 15.53, 27.22], [3.51, 9.16, 27.25], [1.76, 5.99, 27.98], [5.28, 2.25, 27.97], [1.74, 2.25, 27.97], [5.26, 5.99, 27.98], [1.8, 10.72, 28.01], [5.33, 13.96, 28.01], [1.7, 13.96, 28.01], [5.23, 10.72, 28.01], [0.0, 9.36, 29.0], [3.51, 15.3, 28.95], [1.79, 4.13, 29.56], [5.23, 4.13, 29.56], [5.15, 0.51, 29.71], [1.87, 0.51, 29.71], [5.41, 7.68, 29.78], [1.62, 7.68, 29.77], [3.51, 12.33, 28.7], [0.0, 12.36, 28.74], [-0.0, 0.87, 31.29], [3.51, 7.4, 31.36], [3.51, 4.62, 31.28], [-0.0, 3.65, 31.12], [3.51, 1.59, 31.15], [0.0, 6.52, 31.29], [1.59, 2.3, 32.49], [5.43, 2.3, 32.49], [5.07, 6.03, 32.64], [1.96, 6.03, 32.64], [1.76, 7.61, 56.43], [1.75, 10.34, 57.21], [1.75, 13.06, 56.76], [1.75, 5.25, 56.51], [1.75, 11.53, 56.1], [3.51, 8.72, 55.45], [1.75, 2.5, 55.6], [3.51, 11.52, 55.44], [3.51, 14.44, 55.35], [1.75, 16.26, 55.4], [1.75, 4.87, 54.89], [1.75, 1.26, 54.57], [3.51, 4.4, 54.5], [3.51, 9.82, 54.2], [1.75, 10.38, 54.26], [1.75, 13.16, 53.93], [1.75, 6.43, 54.26], [3.51, 1.38, 53.92], [1.75, 3.75, 53.03], [3.51, 8.84, 52.86], [3.51, 15.14, 52.93], [3.51, 11.63, 52.57], [1.75, 12.31, 52.52], [1.75, 0.74, 52.47], [3.51, 3.93, 52.44], [3.51, 0.14, 52.29], [3.51, 5.4, 51.69], [1.75, 7.37, 51.53], [1.75, 10.46, 51.51], [3.51, 2.77, 51.24], [1.75, 13.34, 51.24], [3.51, 10.35, 50.89], [3.51, 16.44, 50.61], [3.5, 8.78, 50.25], [1.75, 1.64, 49.73], [3.51, 11.31, 49.6], [1.75, 4.33, 49.64], [3.51, 14.0, 49.51], [1.75, 6.86, 48.99], [1.75, 15.67, 48.64], [1.75, 5.29, 48.36], [3.51, 2.29, 48.0], [1.75, 12.87, 47.99], [3.51, 5.18, 47.74], [3.5, 8.27, 47.71], [1.75, 10.23, 47.55], [1.75, 15.43, 46.96], [1.75, 11.7, 46.81], [3.51, 14.81, 46.79], [3.51, 3.34, 46.73], [1.75, 3.98, 46.72], [1.75, 6.93, 46.29], [1.75, 0.36, 46.2], [3.51, 11.87, 46.18], [1.75, 14.1, 45.36], [3.51, 9.13, 45.35], [3.51, 2.56, 45.25], [3.51, 5.52, 44.82], [1.75, 6.15, 44.82], [1.75, 11.15, 44.75], [3.51, 14.27, 44.73], [3.51, 10.54, 44.58], [3.51, 15.74, 44.0], [1.75, 1.23, 43.84], [1.75, 4.32, 43.81], [3.51, 13.11, 43.55], [1.75, 7.2, 43.54], [3.51, 4.21, 43.19], [3.51, 10.3, 42.91], [3.5, 2.64, 42.55], [1.75, 11.97, 42.03], [3.51, 5.17, 41.9], [1.75, 14.66, 41.94], [3.51, 7.86, 41.81], [1.75, 0.72, 41.3], [1.75, 9.53, 40.94], [1.75, 15.62, 40.66], [3.51, 12.63, 40.3], [1.75, 6.73, 40.29], [3.51, 15.51, 40.04], [3.5, 2.13, 40.01], [1.76, 4.0, 39.82], [1.75, 9.34, 39.26], [1.75, 5.52, 39.13], [3.51, 8.75, 39.06], [3.51, 13.66, 39.02], [1.74, 14.33, 38.97], [1.76, 0.64, 38.66], [1.74, 10.83, 38.61], [3.51, 5.73, 38.53], [1.75, 8.11, 37.62], [3.51, 3.08, 37.24], [3.51, 12.77, 37.63], [3.51, 15.47, 37.32], [1.78, 16.12, 37.33], [1.74, 5.08, 37.08], [3.51, 8.23, 36.98], [3.51, 4.65, 36.68], [3.51, 9.69, 36.15], [1.75, 11.54, 36.22], [1.74, 14.4, 36.09], [3.51, 6.99, 35.95], [1.9, 0.72, 36.08], [3.51, 14.36, 35.43], [3.51, 4.39, 35.04], [3.51, 12.8, 34.81], [3.51, 15.47, 34.26], [3.51, 2.01, 34.98], [5.27, 7.61, 56.43], [5.26, 10.34, 57.21], [5.26, 13.06, 56.76], [5.26, 5.25, 56.51], [5.26, 11.53, 56.1], [7.02, 8.72, 55.45], [5.26, 2.5, 55.6], [7.02, 11.52, 55.44], [7.02, 14.44, 55.35], [5.26, 16.26, 55.4], [5.26, 4.87, 54.89], [5.26, 1.26, 54.57], [7.02, 4.4, 54.5], [7.02, 9.82, 54.2], [5.26, 10.38, 54.26], [5.26, 13.16, 53.93], [5.26, 6.43, 54.26], [7.02, 1.38, 53.92], [5.26, 3.75, 53.03], [7.02, 8.84, 52.86], [7.02, 15.14, 52.93], [7.02, 11.63, 52.57], [5.26, 12.31, 52.52], [5.26, 0.74, 52.47], [7.02, 3.93, 52.44], [7.02, 0.14, 52.29], [7.02, 5.4, 51.69], [5.26, 7.37, 51.53], [5.26, 10.46, 51.51], [7.02, 2.77, 51.24], [5.26, 13.34, 51.24], [7.02, 10.35, 50.89], [7.02, 16.44, 50.61], [7.02, 8.78, 50.25], [5.26, 1.64, 49.73], [7.02, 11.31, 49.6], [5.26, 4.33, 49.64], [7.02, 14.0, 49.51], [5.26, 6.86, 48.99], [5.26, 15.67, 48.64], [5.26, 5.29, 48.36], [7.02, 2.29, 48.0], [5.26, 12.87, 47.99], [7.02, 5.18, 47.74], [7.02, 8.27, 47.71], [5.26, 10.23, 47.55], [5.26, 15.43, 46.96], [5.26, 11.7, 46.81], [7.02, 14.81, 46.79], [7.02, 3.34, 46.73], [5.26, 3.98, 46.72], [5.26, 6.93, 46.29], [5.26, 0.36, 46.2], [7.02, 11.87, 46.18], [5.26, 14.1, 45.36], [7.02, 9.13, 45.35], [7.02, 2.56, 45.25], [7.02, 5.52, 44.82], [5.26, 6.15, 44.82], [5.26, 11.15, 44.75], [7.02, 14.27, 44.73], [7.02, 10.54, 44.58], [7.02, 15.74, 44.0], [5.26, 1.23, 43.84], [5.26, 4.32, 43.81], [7.02, 13.11, 43.55], [5.26, 7.2, 43.54], [7.02, 4.21, 43.19], [7.02, 10.3, 42.91], [7.02, 2.64, 42.55], [5.26, 11.97, 42.03], [7.02, 5.17, 41.9], [5.26, 14.66, 41.94], [7.02, 7.86, 41.81], [5.26, 0.72, 41.3], [5.26, 9.53, 40.94], [5.26, 15.62, 40.66], [7.02, 12.63, 40.3], [5.26, 6.73, 40.29], [7.02, 15.51, 40.04], [7.02, 2.13, 40.01], [5.25, 4.0, 39.82], [5.27, 9.34, 39.26], [5.26, 5.52, 39.13], [7.02, 8.74, 39.07], [7.02, 13.67, 39.03], [5.27, 14.33, 38.97], [5.25, 0.64, 38.66], [5.28, 10.83, 38.61], [7.02, 5.72, 38.56], [5.27, 8.11, 37.62], [7.02, 3.02, 37.38], [7.02, 12.82, 37.61], [7.02, 15.66, 37.2], [5.23, 16.12, 37.33], [5.28, 5.08, 37.08], [7.02, 8.22, 36.97], [7.02, 4.56, 36.73], [7.02, 9.69, 36.14], [5.27, 11.54, 36.22], [5.27, 14.4, 36.09], [7.02, 7.0, 35.91], [5.11, 0.72, 36.08], [7.02, 14.39, 35.42], [7.02, 4.19, 35.11], [7.02, 12.85, 34.78], [7.02, 15.56, 34.29], [7.02, 1.75, 35.23]], "largest_force_eV_per_A": 0.039}, "notes_on_the_results": {"warnings": ["Alone, the slab of PdSe has states deep in its gap, as a face that isn't fully reconstructed does. Its bare levels, the dipole and the work may therefore be far from a real surface's, and so may the line-up where the crystals hardly bond.", "In the slab of SrV₂O₆, the elements' potentials have shifted from the bulk's by amounts that differ by 0.37 eV, and their mean places its edges.", "SrV₂O₆'s bare levels, and so the dipole, are those of its partly filled plane, and may be far from a real surface's. So may the line-up, where the crystals hardly bond.", "The joined cell has next to no gap in r²SCAN, so the offsets depend on how the states there are filled.", "The joined cell has rearranged, moving an atom of Pd in PdSe by 2.1 Å, and another search could end elsewhere.", "Alone, the slab of PdSe has rearranged, moving an atom of Pd by 2.1 Å, much as in the joined cell. Its bare levels are that slab's, and the work is measured against it.", "The two joined cells are within 0.1 J/m² of each other, so either may form. The standard errors allow half of the differences between their values.", "The comparison with measurements had each search's own bare slabs and joined cell, so it doesn't test a work that is found this way."]}, "run_times": ["structure search with the learned potential PET-MAD and D3 (360 atoms): 1,100 s on 16 vCPUs (AMD EPYC).", "r²SCAN+rVV10 potentials and edges of a bulk crystal in our DFT code, 2 runs (36 to 48 atoms): 15 to 26 s each on 16 vCPUs (AMD EPYC, Intel Xeon).", "HSE06 band edges of a bulk crystal in our DFT code, 2 runs (36 to 48 atoms): 17 to 32 s each on 60 vCPUs (AMD EPYC).", "r²SCAN+rVV10 relaxation of a slab in our DFT code (360 atoms): 2,373 s on 60 vCPUs (Intel Xeon).", "r²SCAN+rVV10 single point of a slab in our DFT code (360 atoms): 974 s on 60 vCPUs (Intel Xeon).", "r²SCAN+rVV10 relaxation of a slab in our DFT code, 2 runs (144 to 216 atoms): 475 to 871 s each on 16 vCPUs (Intel Xeon).", "r²SCAN+rVV10 single point of a slab in our DFT code, 2 runs (144 to 216 atoms): 283 to 440 s each on 16 vCPUs (Intel Xeon).", "r²SCAN+rVV10 relaxation of a slab in our DFT code, with no result as it stopped with an error, 2 runs: 793 to 861 s each on 16 vCPUs (Intel Xeon).", "r²SCAN+rVV10 single point of the table's slab in our DFT code (144 atoms): 312 s on 16 vCPUs (AMD EPYC).", "r²SCAN+rVV10 single point of a slab in our DFT code, 2 runs (360 atoms): 565 to 589 s each on 60 vCPUs (Intel Xeon).", "r²SCAN+rVV10 single point of a slab in our DFT code, 2 runs (144 to 216 atoms): 208 to 397 s each on 16 vCPUs (AMD EPYC, Intel Xeon).", "potentials and band edges of a bulk crystal in our DFT code, in r²SCAN+rVV10, 2 runs (36 to 48 atoms): 12 to 17 s each on 16 vCPUs (AMD EPYC, Intel Xeon).", "search of a film's placings with the learned potential PET-MAD and D3 (360 atoms): 298 s on 16 vCPUs (AMD EPYC).", "r²SCAN+rVV10 relaxation of a slab in our DFT code (360 atoms): 1,273 s on 32 vCPUs (Intel Xeon).", "HSE06 band edges of PdSe, at listed points and over the zone, in our DFT code (48 atoms): 74 s on 16 vCPUs (AMD EPYC).", "HSE06 band edges of SrV₂O₆, at listed points and over the zone, in our DFT code (36 atoms): 31 s on 16 vCPUs (AMD EPYC)."]}